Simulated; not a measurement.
{"material": "F-43m SiGe(110) on Pnma Sb₂Se₃(101)", "family": "junctions of semiconductors and insulators", "design": {"substrate": "Sb2Se3", "film": "SiGe", "fit": 1}, "method": "One abrupt interface between two stoichiometric slabs in vacuum, at 0 K, with the film strained to the substrate. Indices are on the axes of each space group's standard setting. Each crystal was relaxed beforehand in r²SCAN+rVV10 in VASP. The learned potential PET-MAD ranked its faces and endings, and with D3 chose the arrangement, and but for magnetic metals and some other magnets set the film's thinning and inner displacements and each slab's far face, which DFT holds as they are. r²SCAN+rVV10 in our DFT code (PAW, 480 eV, dipole correction) relaxed up to 6 Å on each side of the interface, and the same atoms of each slab alone, for up to three pairs of endings. The values are those of the pair with the highest work of separation less the cost of its two cuts, which is the potential's less what the bare slabs gain in DFT. Band edges are those of the unstrained bulk crystals in HSE06, plus any spin–orbit shift from r²SCAN in VASP, lined up by the atoms' potentials in each slab's middle, and followed to the interface along any field there.", "check_against_measurements": {"summary": "The valence offsets were compared with published measurements on 103 pairs, whatever face was measured, and the conduction offsets on 40, many of them derived from measured gaps. They were 0.91 and 0.93 eV off (root mean square). Half of the valence offsets were within 0.38 eV, but 19 missed by over 1 eV, and the worst by 3.9 eV. Sorted afterwards, those with a face that is said to be made neutral by a partly filled plane, or with a warning of a field, did no better than predicting no change, and those with a gap of over 6 eV were about 1.2 eV off. The work and the dipole are unchecked. About a fifth of the library was added after this comparison: most of its magnets, ordered alloys and semimetals, every crystal of over 24 atoms, and those with Pr, Nd or a noble gas.", "properties": {"valence offset": {"bar": "missed, with a mean error in a change of 0.92 eV, against a bar of 0.35 and 1.76 for predicting no change", "least_change_taken_as_resolved": "0.95 eV"}, "conduction offset": {"bar": "missed, with a mean error in a change of 0.70 eV, against a bar of 0.35 and 1.42 for predicting no change", "least_change_taken_as_resolved": "0.95 eV"}}}, "known_limit": "Our DFT code often warns that a k-mesh, which is shifted off Γ, lacks the crystal's symmetry. For 107 bulk crystals with that warning, the HSE06 gaps were within 0.1 eV of VASP's. Its effect on the slabs is untested.", "warnings": ["Nothing tests how far the two crystals would react in time, or whether this interface could be grown. Other faces, endings or oxygen contents can give very different values."], "caution": "Some of these results are doubtful; see the notes after them.", "substrate": {"formula": "Sb2Se3", "space_group": "Pnma", "lattice_lengths_A": [11.993, 3.991, 11.636], "face": "(101)", "cells_in_the_ending": 1, "outer_planes_before_relaxing": "Se, Se at 1.4 Å, Sb at 1.8 Å, SbSe at 2.2 Å", "on_the_relaxed_bare_face": "each element's outermost atom lies at a depth of 0.0 Å for Se and 1.7 Å for Sb", "hse06_gap_eV": 1.34, "r2scan_rvv10_gap_without_spin_orbit_coupling_eV": 1.12, "spin_orbit_coupling_included": true, "bare_ionisation_energy_eV": 5.9, "bare_electron_affinity_eV": 4.55}, "film": {"formula": "SiGe", "space_group": "F-43m", "lattice_lengths_A": [5.53, 5.53, 5.53], "face": "(110)", "cells_in_the_ending": 1, "outer_planes_before_relaxing": "SiGe, SiGe at 2.0 Å", "on_the_relaxed_bare_face": "each element's outermost atom lies at a depth of 0.0 Å for Ge and 0.7 Å for Si", "note": "The lattice lengths are the unstrained crystal's, and the bare levels the strained film's.", "hse06_gap_eV": 1.01, "r2scan_rvv10_gap_without_spin_orbit_coupling_eV": 0.72, "spin_orbit_coupling_included": true, "bare_ionisation_energy_eV": 5.14, "bare_electron_affinity_eV": 4.13}, "fit": "3 cells of SiGe(110) on 1 of Sb₂Se₃(101), with [1-10] along [010], in 66.7 Å² and 138 atoms; the film is strained by +2.1% and +0.7% in the plane and −0.6% along its normal", "values": {"valence_offset_eV": 0.67, "conduction_offset_eV": 0.34, "work_of_separation_J_per_m2": 1.03, "shortest_distance_across_A": 2.34, "interface_dipole_eV": -0.08, "alignment": "staggered (type II), with the lower conduction edge in Sb₂Se₃ and the higher valence edge in SiGe"}, "standard_errors": {}, "definitions": {"valence_offset_eV": "The film's valence edge less the substrate's.", "conduction_offset_eV": "The film's conduction edge less the substrate's.", "work_of_separation_J_per_m2": "The energy to part the interface into two relaxed slabs, with the film still strained.", "shortest_distance_across_A": "The shortest distance between an atom of the substrate and one of the film.", "interface_dipole_eV": "How far joining raises the film's levels against the substrate's, from where a common vacuum level puts them."}, "search": ["the learned potential PET-MAD, with D3's dispersion, relaxed 32 placings, and has a work of separation of 1.06 J/m² for this one", "Sb₂Se₃ ends, before relaxing and in one cell of its face, in Se, Se at 1.4 Å, Sb at 1.8 Å, SbSe at 2.2 Å", "SiGe ends, before relaxing and in one cell of its face, in SiGe, SiGe at 2.0 Å", "the far face of SiGe, away from the interface, is capped with hydrogen, which the count of atoms includes"], "other_endings": [], "bonding": "shortest distance across 2.34 Å (Si–Se, the film's atom first); contacts within 1.17 times their covalent radii and 0.7 Å of both atoms' shortest: Si–Se 3.0 per nm² at 2.34–2.42 Å, Ge–Se 1.5 per nm² at 2.51 Å, Ge–Sb 1.5 per nm² at 2.66 Å, Si–Sb 1.5 per nm² at 2.74 Å", "structure": {"cell_A": [[3.991, 0.0, 0.0], [0.0, 16.71, 0.0], [0.0, 0.0, 64.0]], "symbols": "Se Se Sb Se Sb Sb Se Sb Se Se Se Se Sb Se Sb Sb Se Sb Se Se Se Se Sb Se Sb Sb Se Sb Se Se Se Se Sb Se Sb Sb Se Sb Se Se Se Se Sb Se Sb Sb Se Sb Se Se Se Se Sb Se Sb Sb Se Sb Se Se Ge Si Ge Si Ge Si Ge Si Ge Si Ge Si Ge Si Ge Si Ge Si Ge Si Ge Si Ge Si H H Ge Si Ge Si Ge Si Ge Si Ge Si Ge Si Ge Si Ge Si Ge Si Ge Si Ge Si Ge Si H H Ge Si Ge Si Ge Si Ge Si Ge Si Ge Si Ge Si Ge Si Ge Si Ge Si Ge Si Ge Si H H", "substrate_atoms": 60, "positions_from_the_learned_potential_A": [[3.0, 14.91, 7.34], [1.0, 11.79, 8.6], [1.0, 14.41, 9.0], [0.99, 8.28, 9.04], [2.98, 6.59, 9.5], [2.99, 11.04, 10.43], [1.0, 4.12, 10.47], [2.99, 2.0, 11.08], [3.0, 13.41, 11.44], [1.0, 0.18, 11.8], [2.99, 6.96, 12.1], [1.0, 10.4, 12.61], [0.99, 5.1, 12.84], [2.99, 2.97, 13.48], [1.0, 12.84, 13.49], [1.0, 0.63, 14.46], [2.99, 15.55, 14.62], [2.99, 9.5, 14.96], [2.99, 12.14, 15.33], [2.99, 6.31, 15.53], [1.0, 9.39, 16.75], [1.0, 3.56, 16.94], [1.0, 6.2, 17.32], [1.0, 0.15, 17.66], [2.99, 15.07, 17.82], [2.99, 2.85, 18.79], [1.0, 12.73, 18.8], [2.99, 10.6, 19.42], [2.99, 5.29, 19.69], [1.0, 8.78, 20.17], [2.99, 15.53, 20.45], [1.0, 2.3, 20.93], [1.0, 13.71, 21.21], [2.99, 11.58, 21.83], [1.0, 4.74, 21.84], [1.0, 9.23, 22.81], [2.99, 7.45, 22.97], [2.99, 1.4, 23.31], [2.99, 4.04, 23.68], [2.99, 14.92, 23.88], [1.0, 1.29, 25.1], [1.0, 12.16, 25.29], [1.0, 14.81, 25.67], [1.0, 8.76, 26.01], [2.99, 6.97, 26.17], [2.99, 11.46, 27.14], [1.17, 4.57, 27.21], [3.24, 2.29, 27.95], [2.87, 13.98, 28.02], [1.23, 0.51, 28.59], [3.16, 7.43, 28.86], [1.0, 11.01, 29.25], [1.19, 5.63, 29.54], [3.27, 3.41, 30.38], [1.0, 13.46, 30.01], [1.33, 1.48, 31.39], [3.36, 16.23, 31.79], [3.41, 9.68, 31.83], [2.59, 12.91, 32.14], [1.44, 7.85, 32.23], [1.56, 8.14, 55.39], [3.55, 9.47, 55.4], [3.55, 10.9, 53.49], [1.56, 6.7, 53.49], [1.55, 8.11, 51.55], [3.55, 9.48, 51.55], [3.55, 10.9, 49.61], [1.55, 6.7, 49.61], [1.55, 8.11, 47.66], [3.55, 9.48, 47.66], [3.55, 5.33, 45.72], [1.55, 6.7, 45.72], [1.55, 8.11, 43.78], [3.55, 9.48, 43.78], [3.55, 10.9, 41.84], [1.55, 6.7, 41.84], [1.55, 8.11, 39.89], [3.55, 9.48, 39.89], [3.56, 10.89, 37.96], [1.56, 6.66, 38.01], [1.61, 7.99, 36.05], [3.62, 9.33, 36.12], [3.67, 10.73, 34.24], [1.51, 6.47, 34.18], [1.56, 7.28, 56.66], [3.56, 10.32, 56.63], [1.56, 2.57, 55.39], [3.55, 3.9, 55.4], [3.55, 5.33, 53.49], [1.56, 1.13, 53.49], [1.55, 2.54, 51.55], [3.55, 3.92, 51.55], [3.55, 5.33, 49.61], [1.55, 1.13, 49.61], [1.55, 2.54, 47.66], [3.55, 3.91, 47.66], [3.55, 16.47, 45.72], [1.55, 1.13, 45.72], [1.55, 2.54, 43.78], [3.55, 3.91, 43.78], [3.55, 5.33, 41.84], [1.55, 1.13, 41.84], [1.55, 2.54, 39.89], [3.55, 3.91, 39.89], [3.55, 5.33, 37.97], [1.54, 1.15, 37.93], [1.51, 2.7, 36.08], [3.5, 4.06, 35.95], [3.51, 5.1, 33.75], [1.47, 1.37, 34.13], [1.56, 1.71, 56.66], [3.56, 4.75, 56.63], [1.56, 13.71, 55.39], [3.55, 15.04, 55.4], [3.55, 16.47, 53.49], [1.56, 12.27, 53.49], [1.55, 13.68, 51.55], [3.55, 15.05, 51.55], [3.55, 16.47, 49.61], [1.55, 12.27, 49.61], [1.55, 13.68, 47.66], [3.55, 15.05, 47.66], [3.55, 10.9, 45.72], [1.55, 12.27, 45.72], [1.55, 13.68, 43.78], [3.55, 15.05, 43.78], [3.55, 16.47, 41.84], [1.55, 12.27, 41.84], [1.55, 13.68, 39.89], [3.55, 15.05, 39.89], [3.54, 16.46, 37.91], [1.56, 12.28, 37.92], [1.56, 13.68, 35.93], [3.54, 15.05, 35.91], [3.46, 0.03, 34.19], [1.71, 12.09, 34.13], [1.56, 12.85, 56.66], [3.56, 15.89, 56.63]], "relaxed_positions_A": [[3.0, 14.91, 7.34], [1.0, 11.79, 8.6], [1.0, 14.41, 9.0], [0.99, 8.28, 9.04], [2.98, 6.59, 9.5], [2.99, 11.04, 10.43], [1.0, 4.12, 10.47], [2.99, 2.0, 11.08], [3.0, 13.41, 11.44], [1.0, 0.18, 11.8], [2.99, 6.96, 12.1], [1.0, 10.4, 12.61], [0.99, 5.1, 12.84], [2.99, 2.97, 13.48], [1.0, 12.84, 13.49], [1.0, 0.63, 14.46], [2.99, 15.55, 14.62], [2.99, 9.5, 14.96], [2.99, 12.14, 15.33], [2.99, 6.31, 15.53], [1.0, 9.39, 16.75], [1.0, 3.56, 16.94], [1.0, 6.2, 17.32], [1.0, 0.15, 17.66], [2.99, 15.07, 17.82], [2.99, 2.85, 18.79], [1.0, 12.73, 18.8], [2.99, 10.6, 19.42], [2.99, 5.29, 19.69], [1.0, 8.78, 20.17], [2.99, 15.53, 20.45], [1.0, 2.3, 20.93], [1.0, 13.71, 21.21], [2.99, 11.58, 21.83], [1.0, 4.74, 21.84], [1.0, 9.23, 22.81], [2.99, 7.45, 22.97], [2.99, 1.4, 23.31], [2.99, 4.04, 23.68], [2.99, 14.92, 23.88], [1.0, 1.29, 25.1], [1.0, 12.16, 25.29], [1.0, 14.81, 25.67], [1.0, 8.76, 26.01], [2.99, 6.97, 26.17], [2.99, 11.46, 27.14], [1.13, 4.62, 27.16], [3.2, 2.28, 27.92], [2.89, 13.98, 28.02], [1.19, 0.49, 28.53], [3.12, 7.46, 28.83], [1.0, 11.04, 29.25], [1.15, 5.63, 29.51], [3.22, 3.44, 30.33], [1.04, 13.5, 30.01], [1.35, 1.46, 31.41], [3.32, 16.23, 31.75], [3.45, 9.67, 31.82], [2.62, 12.84, 32.12], [1.48, 7.82, 32.2], [1.59, 8.14, 55.4], [3.58, 9.47, 55.41], [3.58, 10.9, 53.5], [1.58, 6.69, 53.5], [1.58, 8.1, 51.56], [3.58, 9.48, 51.56], [3.57, 10.89, 49.62], [1.58, 6.69, 49.62], [1.58, 8.1, 47.67], [3.57, 9.48, 47.67], [3.57, 5.32, 45.73], [1.58, 6.69, 45.73], [1.58, 8.1, 43.79], [3.57, 9.48, 43.79], [3.57, 10.89, 41.84], [1.58, 6.69, 41.85], [1.58, 8.1, 39.9], [3.57, 9.48, 39.9], [3.58, 10.88, 37.97], [1.59, 6.65, 38.02], [1.64, 7.99, 36.05], [3.66, 9.33, 36.15], [3.71, 10.72, 34.25], [1.54, 6.48, 34.21], [1.59, 7.27, 56.66], [3.58, 10.32, 56.64], [1.59, 2.57, 55.4], [3.58, 3.9, 55.41], [3.58, 5.33, 53.5], [1.58, 1.12, 53.5], [1.58, 2.53, 51.56], [3.58, 3.91, 51.56], [3.57, 5.32, 49.62], [1.58, 1.12, 49.62], [1.58, 2.53, 47.67], [3.57, 3.91, 47.67], [3.57, 16.46, 45.73], [1.58, 1.12, 45.73], [1.58, 2.53, 43.79], [3.57, 3.91, 43.79], [3.57, 5.32, 41.84], [1.58, 1.12, 41.85], [1.58, 2.53, 39.9], [3.57, 3.91, 39.9], [3.58, 5.31, 37.97], [1.56, 1.16, 37.92], [1.52, 2.7, 36.06], [3.52, 4.06, 35.93], [3.54, 5.12, 33.73], [1.49, 1.32, 34.14], [1.59, 1.7, 56.66], [3.58, 4.75, 56.64], [1.59, 13.71, 55.4], [3.58, 15.04, 55.41], [3.58, 16.47, 53.5], [1.58, 12.26, 53.5], [1.58, 13.67, 51.56], [3.58, 15.05, 51.56], [3.57, 16.46, 49.62], [1.58, 12.26, 49.62], [1.58, 13.67, 47.67], [3.57, 15.05, 47.67], [3.57, 10.89, 45.73], [1.58, 12.26, 45.73], [1.58, 13.67, 43.79], [3.57, 15.05, 43.79], [3.57, 16.46, 41.84], [1.58, 12.26, 41.85], [1.58, 13.67, 39.9], [3.57, 15.05, 39.9], [3.56, 16.46, 37.91], [1.58, 12.26, 37.93], [1.58, 13.66, 35.95], [3.56, 15.03, 35.94], [3.48, -0.01, 34.21], [1.74, 12.08, 34.15], [1.59, 12.84, 56.66], [3.58, 15.89, 56.64]], "largest_force_eV_per_A": 0.04}, "notes_on_the_results": {"warnings": ["Alone, the slab of SiGe has states deep in its gap, as a face that isn't fully reconstructed does. Its bare levels, the dipole and the work may therefore be far from a real surface's, and so may the line-up where the crystals hardly bond.", "The joined cell has rearranged, moving an atom of Se in Sb₂Se₃ by 2.5 Å, and another search could end elsewhere."]}, "run_times": ["structure search with the learned potential PET-MAD and D3 (138 atoms): 215 s on 16 vCPUs (AMD EPYC).", "r²SCAN+rVV10 potentials and edges of a bulk crystal in our DFT code, 2 runs (2 to 20 atoms): 3 to 27 s each on 16 vCPUs (AMD EPYC).", "HSE06 band edges of a bulk crystal in our DFT code, 2 runs (2 to 20 atoms): 4 to 43 s each on 16 vCPUs (AMD EPYC).", "r²SCAN+rVV10 relaxation of a slab in our DFT code, 3 runs (60 to 138 atoms): 93 to 636 s each on 16 vCPUs (Intel Xeon).", "r²SCAN+rVV10 single point of a slab in our DFT code, 3 runs (60 to 138 atoms): 46 to 282 s each on 16 vCPUs (Intel Xeon)."]}